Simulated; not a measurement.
{"formula": "Ra2CaUO6", "space_group": "C2/m", "property": "orbital make-up of the electronic states", "method": {"name": "r²SCAN, with Löwdin's projections of the states", "program": "our DFT code", "known_error": "In our tests on 61 crystals, our DFT code and VASP agreed within 0.05 eV on a centre and 1 point on a share nine times in ten, but another choice of orbitals often changes a share by 10 to 60% of itself, and typically moves a centre by 0.1 eV, or by 0.3 for an early metal's d and 0.7 for a metal's p."}, "notes": ["Our DFT code projects the states on free atoms' orbitals, made orthogonal by Löwdin's method, and our own script averages over energy, so counts and shares are approximate.", "A shell's centre is the mean energy of the middle 80% of its filled states, over all its element's atoms, and its marks are the means around their 10% and 90% points. Its count includes its share of the bonds, so a formally empty shell has one too.", "What a shell has below the lowest energy that is counted, as in the 2s bands of N, O and F, is left out, so its count can be short.", "Energies are from the valence-band top, and states are counted down to −12 eV. A shell may have gaps between its marks, so its centre is a mean and needn't be a level. Weight in a distant band can pull a mark far out, and the centre too.", "In reality the 5f states of U are much changed by spin–orbit coupling and by correlation, which are left out, so their figures are only a rough guide.", "The shares of the highest filled and the lowest empty state are means over any states that are degenerate with them. Those within 0.3 eV can differ, since a flatter band nearby can outweigh that state.", "The rest of the states lies in shells that aren't named, such as most elements' outer s, or in no orbital, as between the atoms. Most metals' empty p shells aren't projected on, so their neighbours' counts and shares take in part of that weight.", "The empty d shells of Ra and Ca are projected on for the shares, and not for the counts.", "The d shells of Ra, Ca and U are wide enough to take in part of the neighbours' states, so their weight in the filled states can be too high.", "The remaining notes are on the crystal's structure and ground state.", "Nearly all the compounds of Ra from which the hull is built are copies of like elements' compounds, so a missing competing phase is likelier than usual.", "Where empty 5f levels set the gap, that in r²SCAN can be far narrower than a hybrid functional's, and we haven't tested it against measurement.", "With spin–orbit coupling a gap in r²SCAN is usually too narrow, so it needn't be nearer the real one than the gap without."], "structure": {"cell": {"a": 10.752, "b": 6.199, "c": 6.241, "beta": 125.43}, "sites": [["Ra", "4i", 0.25, 0, 0.7482], ["Ca", "2a", 0, 0, 0], ["U", "2d", 0, 0.5, 0.5], ["O", "4i", 0.2641, 0, 0.218], ["O", "8j", 0.0242, 0.2631, 0.2886]], "relaxed_in": "r²SCAN", "starting_structure": "a guess, made by putting other elements into another crystal's structure, with its cell estimated from like compounds, by learned potentials and a fit to DFT's volumes"}, "values": {"filled_shells": {"U 6d": {"electrons_per_atom": 1.9, "centre_eV": -2.74, "lower_mark_eV": -5.9, "upper_mark_eV": -2.2}, "U 5f": {"electrons_per_atom": 2.5, "centre_eV": -1.6, "lower_mark_eV": -2.1, "upper_mark_eV": -0.5}, "O 2p": {"electrons_per_atom": 4.9, "centre_eV": -1.6, "lower_mark_eV": -2.9, "upper_mark_eV": -0.3}}, "shares_within_0.3_eV_of_the_valence_band_top_percent": {"O 2p": 84, "U 5f": 5, "Ca 3d": 2, "Ra 6d": 1, "the rest": 8}, "shares_within_0.3_eV_of_the_conduction_band_bottom_percent": {"U 5f": 99, "Ra 6d": 1, "the rest": 1}, "shares_of_the_highest_filled_state_percent": {"O 2p": 81, "U 5f": 9, "the rest": 10}, "shares_of_the_lowest_empty_state_percent": {"U 5f": 99, "the rest": 1}}, "ground_state": {"method": "r²SCAN", "program": "our DFT code", "energy_above_hull_meV_per_atom": 0, "magnetic_order": "none"}, "notes_on_the_results": {"notes": ["The remaining notes are on the crystal's structure and ground state.", "The crystal's relaxation began in space group P2_1/c with 20 atoms in the primitive cell, and ended within 0.03 Å of the higher symmetry of space group C2/m."]}, "run_times": {"this_property": ["Our DFT code, r²SCAN single point with density of states, 2 runs (10 atoms, 5×5×5 k-mesh, 11×11×11 k-mesh for the density of states): 31 to 40 s each on 16 vCPUs (Intel Xeon).", "Of these, the runs added for the analysis of the shells (methods run: r²SCAN) used 8.3 vCPU-minutes.", "Of these, the runs added for the analysis of the band edges (methods run: r²SCAN) used 11 vCPU-minutes.", "A calculation may also rest on runs that weren't added for it."]}}